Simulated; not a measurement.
{"formula": "PbOsF7", "space_group": "P-1", "property": "Bader charges", "method": {"name": "r²SCAN+rVV10, with Bader's analysis of the density", "program": "our DFT code", "known_error": "In our tests on over 100 crystals, our DFT code's and VASP's mean charges of an element differed by 0.01 e in the median, and by about 0.3 e at most, in perchlorates, where our DFT code's match a calculation with all the electrons."}, "notes": ["Sites are numbered by element in the order of the structure's list, and are given only where an element's atoms differ by 0.05 e or more.", "A Bader charge is not an oxidation state: in a salt it's usually smaller, and in an alloy it also counts how the atoms share the space.", "Our own script averages the atoms' charges, and gives any maximum of the density on a bond between two like atoms of a non-metal or metalloid to those atoms.", "The values leave out spin–orbit coupling.", "The remaining notes are on the crystal's structure and ground state.", "Without a U, the gap in r²SCAN+rVV10 of a compound with moments on an open d shell can be several times too narrow.", "With spin–orbit coupling a gap in r²SCAN+rVV10 is usually too narrow, so it needn't be nearer the real one than the gap without.", "The magnetic orders were compared without spin–orbit coupling, which is strong on Os, and can change which is lowest.", "r²SCAN+rVV10 can choose the wrong magnetic order, or give one to a crystal that really has none."], "caution": "The crystal's structure or ground state is in some doubt; see the notes after the results.", "values": {"mean_charges_e": {"Pb": 1.67, "Os": 2.77, "F": -0.63}, "charges_of_unlike_sites_e": {"F1": -0.6, "F2": -0.62, "F3": -0.62, "F4": -0.76, "F5": -0.62, "F6": -0.61, "F7": -0.6}, "mean_basin_volumes_Å3": {"Pb": 20.8, "Os": 10.2, "F": 12.7}}, "structure": {"cell": {"a": 4.656, "b": 7.334, "c": 7.517, "alpha": 106.6, "beta": 102.21, "gamma": 90.44}, "sites": [["Pb", "2i", 0.1701, 0.3519, 0.2938], ["Os", "2i", 0.3509, 0.1847, 0.7826], ["F", "2i", 0.0492, 0.0571, 0.842], ["F", "2i", 0.1118, 0.1844, 0.5444], ["F", "2i", 0.2116, 0.4208, 0.9002], ["F", "2i", 0.2815, 0.5642, 0.5924], ["F", "2i", 0.3447, 0.6852, 0.2747], ["F", "2i", 0.4153, 0.8037, 0.9764], ["F", "2i", 0.4829, 0.9472, 0.6689]], "relaxed_in": "r²SCAN+rVV10", "starting_structure": "a guess, made by putting other elements into another crystal's structure, and relaxing or resizing it with learned potentials"}, "ground_state": {"method": "r²SCAN+rVV10", "program": "our DFT code", "energy_above_hull_meV_per_atom": 0, "magnetic_order": "antiferromagnetic"}, "notes_on_the_results": {"notes": ["The remaining notes are on the crystal's structure and ground state.", "The ground state's band edges weren't searched for again with spin–orbit coupling, so its gap with that may be too wide."]}, "run_times": {"this_property": ["Our DFT code, r²SCAN+rVV10 single point with Bader charges (36 atoms, 80 k-points, spin-polarised): 82 s on 16 vCPUs (Intel Xeon)."]}}